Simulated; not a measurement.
{"formula": "YPd3Sn2", "space_group": "P6_3/mmc", "property": "orbital make-up of the electronic states", "method": {"name": "r²SCAN, with Löwdin's projections of the states", "program": "our DFT code", "known_error": "In our tests on 61 crystals, our DFT code and VASP agreed within 0.05 eV on a centre and 1 point on a share nine times in ten, but another choice of orbitals often changes a share by 10 to 60% of itself, and typically moves a centre by 0.1 eV, or by 0.3 for an early metal's d and 0.7 for a metal's p."}, "notes": ["Our DFT code projects the states on free atoms' orbitals, made orthogonal by Löwdin's method, and our own script averages over energy, so counts and shares are approximate.", "A shell's centre is the mean energy of the middle 80% of its filled states, over all its element's atoms, and its marks are the means around their 10% and 90% points. Its count includes its share of the bonds, so a formally empty shell has one too.", "Energies are from the Fermi level, and states are counted down to −12 eV, or −17 for Y 4d, Sn 5s and Sn 5p. A shell may have gaps between its marks, so its centre is a mean and needn't be a level. Weight in a distant band can pull a mark far out, and the centre too.", "Densities of states are of both spins, and are converged to about 5%, except beside narrow peaks and in dips. Those at the Fermi level are averaged over about 0.1 eV, so beside a steep edge they take in its tail.", "The rest of the states lies in shells that aren't named, such as most elements' outer s, or in no orbital, as between the atoms. Most metals' empty p shells aren't projected on, so their neighbours' counts and shares take in part of that weight.", "The d shell of Y is wide enough to take in part of the neighbours' states, so its weight in the filled states and at the Fermi level can be too high.", "These states are calculated without spin–orbit coupling, which would split Sn 5p."], "structure": {"cell": {"a": 4.594, "c": 12.68}, "sites": [["Y", "2b", 0, 0, 0.25], ["Pd", "2a", 0, 0, 0], ["Pd", "4f", "1/3", "2/3", 0.1302], ["Sn", "4f", "1/3", "2/3", 0.5896]], "relaxed_in": "r²SCAN", "starting_structure": "a guess, made by putting other elements into another crystal's structure, and relaxing or resizing it with learned potentials"}, "values": {"filled_shells": {"Y 4d": {"electrons_per_atom": 2.0, "centre_eV": -2.64, "lower_mark_eV": -6.4, "upper_mark_eV": -0.3}, "Pd 4d": {"electrons_per_atom": 9.3, "centre_eV": -3.45, "lower_mark_eV": -4.9, "upper_mark_eV": -2.0}, "Sn 5s": {"electrons_per_atom": 1.4, "centre_eV": -7.98, "lower_mark_eV": -9.8, "upper_mark_eV": -2.3}, "Sn 5p": {"electrons_per_atom": 2.7, "centre_eV": -3.52, "lower_mark_eV": -6.1, "upper_mark_eV": -0.7}}, "states_at_the_fermi_level_per_eV_per_atom": 0.51, "mean_states_per_eV_per_atom_in_ranges_from_the_fermi_level": {"−1.5 to 0 eV": 0.45, "−0.3 to 0 eV": 0.45, "0 to 0.3 eV": 0.48, "0 to 1.5 eV": 0.41}, "shares_at_the_fermi_level_percent": {"Sn 5p": 30, "Y 4d": 29, "Pd 4d": 26, "Sn 5s": 4, "the rest": 12}, "states_at_the_fermi_level_per_eV_per_atom_of_its_element": {"Y 4d": 0.89, "Pd 4d": 0.26, "Sn 5s": 0.054, "Sn 5p": 0.47}}, "ground_state": {"method": "r²SCAN", "program": "our DFT code", "energy_above_hull_meV_per_atom": 22, "magnetic_order": "none"}, "notes_on_the_results": {"notes": ["Within 1.5 eV of the Fermi level the density of states, per eV and atom and averaged over about 0.1 eV, is highest (0.67) at +1.40 eV. Within 1.5 eV of the Fermi level it is lowest (0.27) at +1.15 eV."]}, "run_times": {"this_property": ["Our DFT code, r²SCAN single point with density of states (12 atoms, 243 k-points, 1,734-point k-mesh for the density of states): 20 s on 16 vCPUs (AMD EPYC)."]}}